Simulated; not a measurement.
{"property": "ideal shear strength", "host": "ZrN", "host_structure": "rock-salt", "load": "shear on (1 1 0) along [1 -1 0]", "hydrostatic_pressure_GPa": 4, "series": ["The ideal strength of rock-salt ZrN in shear on (1 1 0) along [1 -1 0], by pressure"], "definition": "The crystal's (1 1 0) planes, whose normal is z, are sheared evenly towards [1 -1 0], which is x, with its atoms and the other five stresses relaxed. The pressure, which is negative in tension, is applied first and kept. Strains are from that state, and stresses are beyond it. The ideal strength is the first peak of the true stress against the engineering strain, along a path that keeps the cell's periodicity and the symmetry that the load leaves. It is an upper bound for a crystal with no defects, and real ones usually fail far below it.", "method": "r²SCAN, PBEsol and RPBE each relaxed the crystal and followed its own path, in VASP 6.6.1 (a patched build), in a cell of 2 atoms with 5,832 k-points and Methfessel–Paxton smearing of 0.2 eV. All values are from plane waves to 600 eV and the PAW datasets Zr_sv_GW and N_GW_new. Stresses were corrected for the basis's Pulay stress. An optimiser of ours relaxed whatever the load's symmetry leaves free, until what was left should change the stress by about 1% or 0.02 GPa, though a point, even the peak, can be some 6% high where the crystal is about to give way. The highest point was then nudged, within that symmetry, and relaxed again more tightly. A fall of under 2% or 0.12 GPa isn't counted as a peak. The peak is the highest calculated point, so its strain can be off by half a step, and its stress can be about 2% low. The runs had no spin, and at the highest stress a start from parallel moments found no lower state. r²SCAN's path was tested near its highest stress, and further back if it was unstable there. The test took the phonons by finite displacements (Phonopy), at the 16 wavevectors of a supercell of 32 atoms with 192 k-points, and long waves in every direction from the elastic constants under that stress. It misses instabilities at other wavevectors, and any that has healed by that strain. Wavevectors are in the conventional cell's reciprocal vectors. There is no spin–orbit coupling, zero-point motion or temperature.", "known_errors": "Values of this sort haven't been checked against measurements. In a sample of cases, a finer k-mesh with less smearing moved most peaks by under 1%, but several metals' by up to 7%. Where a curve pauses, the mesh can also decide whether that pause counts as the first peak, and so change the value severalfold. Single points in a second code, our DFT code, on the same structures gave most peak stresses within 2%, and all over 1 GPa within 6%. A metal's first slope is less certain than its peak. ", "peak_stress_GPa": {"r2SCAN": 29.0, "PBEsol": 30.6, "RPBE": 25.0}, "agreement": "The methods span 5.6 GPa, or 20% of their mean size.", "strain_at_the_peak_percent": {"r2SCAN": 21.0, "PBEsol": 21.0, "RPBE": 17.5}, "how_the_path_ends": {"r2SCAN, PBEsol and RPBE": "The stress passes through a smooth peak."}, "earlier_instability": "In r²SCAN the path becomes unstable at about 12.0% strain and 24.4 GPa, which is 84% of its highest stress, by a soft phonon at q = (1, 0, 0). Beyond that the crystal would leave this path. It may fail there, or turn into a less symmetric form that carries more, which wasn't followed.", "unstrained_crystal": {"space_group": "Fm-3m (225)", "conventional_cell_to_which_the_indices_refer": {"r2SCAN": {"a_ang": 4.564}, "PBEsol": {"a_ang": 4.531}, "RPBE": {"a_ang": 4.594}}, "structure_r2SCAN": {"cell_ang": [[-1.613, -2.282, 1.613], [1.613, -2.282, 1.613], [0.0, 0.0, 3.227]], "atoms_ang": ["Zr 0.000 0.000 0.000", "N 0.000 -2.282 3.227"]}}, "path_r2SCAN": {"columns": ["strain_percent", "stress_GPa", "enthalpy_meV_per_atom", "volume_change_percent", "strain_along_z_percent", "the_Zr–N_bond_that_stretches_most_ang"], "rows": ["0.0 | 0.0 | 0.0 | 0.0 | 0.0 | 2.282", "1.4 | 3.15 | 1.6 | 0.0 | 0.0 | 2.298", "3.5 | 7.91 | 10.2 | 0.2 | 0.2 | 2.324", "7.0 | 15.6 | 40.9 | 0.8 | 0.8 | 2.373", "10.5 | 22.3 | 90.3 | 1.7 | 1.8 | 2.426", "14.0 | 27.1 | 155.0 | 2.9 | 3.3 | 2.483", "17.5 | 28.8 | 228.0 | 4.5 | 5.3 | 2.545", "21.0 | 29.0 | 302.2 | 6.2 | 7.4 | 2.61", "24.5 | 27.9 | 374.7 | 8.1 | 9.5 | 2.678"]}, "tests_of_stability_r2SCAN": {"columns": ["strain_percent", "lowest_phonon", "stiffness_of_the_softest_long_wave_GPa"], "rows": ["10.5 | 2.50 THz at q = (0.5, 0, -0.5) | 85.6", "14.0 | 4.07i THz at q = (1, 0, 0) | 58.7", "17.5 | 7.30i THz at q = (1, 0, 0) | 17.8"]}, "path_PBEsol_strain_percent_and_stress_GPa": "0.0 0.0; 1.4 3.4; 3.5 8.54; 7.0 16.9; 10.5 23.9; 14.0 28.8; 17.5 30.5; 21.0 30.6; 24.5 29.4", "path_RPBE_strain_percent_and_stress_GPa": "0.0 0.0; 1.4 2.85; 3.5 7.15; 7.0 14.1; 10.5 20.0; 14.0 24.0; 17.5 25.0; 21.0 24.9; 24.5 23.8", "at_the_highest_stress_r2SCAN": {"space_group": "C2/m (12)", "stresses_xx_yy_zz_yz_xz_xy_GPa_tension_positive": [-0.01, 0.0, 0.0, 0.0, 29.0, 0.0], "bonds_in_the_cell_with_their_lengths_unstrained_and_here_ang": ["2 Zr–N: 2.28 to 2.61", "2 Zr–N: 2.28 to 2.26", "2 Zr–N: 2.28 to 2.15"], "structure": {"cell_ang": [[-1.275, -2.257, 1.732], [1.953, -2.257, 1.732], [0.678, 0.0, 3.464]], "atoms_ang": ["Zr 0.000 0.000 0.000", "N 0.678 -2.257 3.464"]}}, "run_times": ["r²SCAN relaxation of the crystal, in VASP, 2 runs (2 atoms): 44 to 193 s each on 16 vCPUs (AMD EPYC).", "r²SCAN relaxations along the path, in VASP (2 atoms): 1,396 s on 16 vCPUs (AMD EPYC).", "r²SCAN single point at the peak, and a trial of moments, in VASP (2 atoms): 267 s on 16 vCPUs (AMD EPYC).", "r²SCAN phonons and stiffness of the unstrained crystal, in VASP (32 atoms): 1,596 s on 32 vCPUs (AMD EPYC).", "r²SCAN phonons and stiffness of the strained crystal, in VASP, 3 runs (32 atoms): 5,675 to 7,353 s each on 32 vCPUs (AMD EPYC).", "PBEsol relaxation of the crystal, in VASP (2 atoms): 25 s on 16 vCPUs (AMD EPYC).", "PBEsol relaxations along the path, in VASP (2 atoms): 501 s on 16 vCPUs (AMD EPYC).", "RPBE relaxation of the crystal, in VASP (2 atoms): 31 s on 16 vCPUs (AMD EPYC).", "RPBE relaxations along the path, in VASP (2 atoms): 432 s on 16 vCPUs (AMD EPYC)."]}